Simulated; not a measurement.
{"property": "binding of a point defect to a dislocation", "host": "Mo", "host_structure": "bcc", "dislocation": "1/2⟨111⟩ screw dislocation", "burgers_vector": "1/2⟨111⟩, 2.71 Å long", "line": "⟨111⟩", "defect": "interstitial N", "series": ["Interstitials at the 1/2⟨111⟩ screw dislocation in Mo, by defect", "Interstitial N at the dislocations of Mo, by dislocation", "Interstitial N at the 1/2⟨111⟩ screw dislocation in bcc elements, by host"], "definition": "The defect's energy in the perfect crystal less that at its best place found at the core, each over the same cell without it, so that a positive value means attraction. The defect is defined by the atoms added and removed, and may take any shape.", "cell": "A periodic cell of 693 atoms, 8.1 Å long along the line, has two straight dislocations of opposite sign. Each lies 24 Å from the nearest other, and the cell was strained to cancel its mean normal stresses across the line, which leaves shear stresses of up to 0.2 GPa. One dislocation takes the defect.", "method": "Plane-wave PAW DFT in our DFT code, at 0 K, with no vibrations or spin–orbit coupling. Every run has a cutoff of 330 eV (the middle of its fade, and below the program's default for many elements) and Gaussian smearing of 0.25 eV. PBEsol relaxed the structures, at its own lattice. The values in r²SCAN and RPBE are single points on those, scaled to each one's own volume. Each supercell's energy follows our DFT code's search for lower electronic states, magnetic ones included. The reference is a perfect supercell of 216 atoms with the same length along the line. Forces are under 0.02 eV/Å, with the atoms over 11 Å across the line from the defect held, on a 1×1×2 k-mesh that is shifted by a quarter step. Half-shifted meshes of 2×2×6 and 3×3×8 in the two cells, run from the same moments with no new search, change PBEsol's binding by +0.02 eV, which is added to each method's value. They also decide between places within 0.08 eV.", "search": "At the core the learned potential PET-MAD made 82 relaxations, from unlike hollows and other places and from random leaps. DFT relaxed 3 structures: the lowest of those. The perfect crystal was searched likewise, with 1 in DFT.", "known_errors": "This kind of calculation narrowly missed its check against measurements. r²SCAN gave 9 of 13 bindings within a factor of 1.5 (median error 18%), while H in Al, N in Fe, O in Ta and Ag in Al were 36 to 70% too weak. Differences between like cases had 13 of 16 signs right, but a median error of 53%, where 50% was allowed. That covers only the hosts Al, Fe, Ni, Cu, Ag, Ta and W. In a test with embedded-atom potentials, this cell bound a vacancy 0% more strongly in W and 6% more strongly in Fe than a cell over twice as wide. In 5 DFT repeats, a line at least half as long again changed the binding by 0.015 eV (3%) on average. In 11 random cases, a search twice as wide and from another seed changed none by over 0.03 eV (3%). On nine bindings in Al, Cu, Mo and W, eight of them in smaller cells, r²SCAN in VASP differed by 0.012 eV (2%) on average, and by at most 0.035 eV (9%). On 27 in Al, Nb and Ta it differed by 0.029 eV (4%) on average, and most for Fe, whose moments differed too: by 0.12 eV (14%) in Ta, and by 0.23 eV in Nb, where our DFT code found no binding. In 58 tests of r²SCAN, PBEsol and RPBE on small cells, these settings gave forces within 0.5% of those at 600 eV with the default cores.", "binding_energy_eV": {"PBEsol": 1.47, "r²SCAN": 1.41, "RPBE": 1.34}, "agreement": "All find attraction. They span 0.13 eV, or 9% of their mean size.", "by_place": {"about": "PBEsol's binding at each unlike place that it relaxed, on the relaxations' mesh, plus the finer meshes' change of the best place's binding. So the other rows can be 0.1 eV off.", "columns": ["x from the core's middle (Å)", "y", "the clean site's volume (% over the crystal's)", "nearest atoms", "binding (eV)"], "rows": [[0.0, -1.4, 2.8, "6 Mo at 2.08–2.15 Å", 1.47], [0.0, 3.8, 1.1, "6 Mo at 2.01–2.14 Å", 1.34], [1.3, 1.6, 2.3, "6 Mo at 2.01–2.26 Å", 1.34]]}, "structures_in_PBEsol": {"about": "Of the main states. Atoms are given in Å from the guest, with z along the line, and at the core y normal to {110}. The crystal's nearest neighbours are 2.71 Å apart. An interstitial's clean site is the six nearest atoms of the clean cell. A Löwdin charge depends on its basis, and suits only a comparison of the two places.", "clean_core": {"atoms_unlike_the_crystal's_by_common_neighbour_analysis_in_2.71_ang_of_line": {"other": 3}}, "at_the_core": {"ang_from_the_core's_middle": 1.4, "clean_site's_Voronoi_volume_percent_over_the_crystal's": 2.8, "nearest_atoms": "6 Mo at 2.08–2.15 Å", "host_atoms_that_moved_over_0.3_bonds": 0, "Lowdin_charge_e": -0.66, "moment_added_to_the_cell_muB": 0.0, "atoms": ["N 0.00 0.00 0.00", "Mo 1.44 0.85 1.24", "Mo -1.44 0.85 -1.24", "Mo 0.06 -1.58 1.39", "Mo -0.06 -1.58 -1.39", "Mo -1.33 0.75 1.52", "Mo 1.33 0.75 -1.52", "Mo 2.64 -1.51 -0.07", "Mo -2.64 -1.51 0.07", "Mo 0.00 3.05 0.00", "Mo 1.31 -3.71 0.57", "Mo -1.31 -3.71 -0.57", "Mo 3.88 0.73 -0.67", "Mo -3.88 0.73 0.67", "Mo 2.60 3.01 0.51", "Mo -2.60 3.01 -0.51", "Mo 2.63 -1.49 2.65", "Mo -2.63 -1.49 -2.65", "Mo 0.01 3.01 -2.71", "Mo -0.01 3.01 2.71"]}, "in_the_perfect_crystal": {"nearest_atoms": "6 Mo at 1.93–2.16 Å", "host_atoms_that_moved_over_0.3_bonds": 0, "Lowdin_charge_e": -0.64, "moment_added_to_the_cell_muB": 0.0, "atoms": ["N 0.00 0.00 0.00", "Mo 0.79 1.36 1.12", "Mo -0.78 -1.36 -1.12", "Mo 0.63 1.08 -1.74", "Mo -0.63 -1.08 1.74", "Mo -1.86 1.08 0.00", "Mo 1.87 -1.08 0.00", "Mo -1.93 1.09 -2.72", "Mo 1.93 -1.09 2.72", "Mo -1.91 1.13 2.72", "Mo 1.91 -1.13 -2.72", "Mo -3.21 -1.13 0.87", "Mo -0.63 3.35 -0.87", "Mo 0.63 -3.35 0.87", "Mo 3.22 1.13 -0.87", "Mo -3.24 -1.13 -1.85", "Mo -0.64 3.38 1.85", "Mo 0.65 -3.38 -1.85", "Mo -1.95 -3.38 -0.02", "Mo 3.25 1.13 1.85", "Mo 1.96 3.38 0.02", "Mo -0.65 -1.13 -3.69", "Mo 0.65 1.13 3.69"]}}, "run_times": ["PBEsol relaxation of the host alone in the dipole's cell, with a search for lower electronic states, in our DFT code (693 atoms): 229 s on one H100.", "a search of a defect's sites and shapes, with the learned potential PET-MAD, 2 runs (216 to 693 atoms): 221 to 585 s each on 16 vCPUs (AMD EPYC).", "PBEsol relaxation of the defect in the dipole's cell, with a search for lower electronic states, in our DFT code, 3 runs (694 atoms): 215 to 232 s each on one H200.", "PBEsol single point of the host alone in the dipole's cell, on a finer mesh, in our DFT code (693 atoms): 78 s on one H200.", "PBEsol single point of the defect in the dipole's cell, on a finer mesh, in our DFT code (694 atoms): 90 s on one H200.", "r²SCAN single point of the defect in the dipole's cell, with a search for lower electronic states, in our DFT code (694 atoms): 340 s on one H100.", "r²SCAN single point of the host alone in the dipole's cell, with a search for lower electronic states, in our DFT code (693 atoms): 332 s on one H200.", "RPBE single point of the defect in the dipole's cell, with a search for lower electronic states, in our DFT code (694 atoms): 193 s on one H200.", "RPBE single point of the host alone in the dipole's cell, with a search for lower electronic states, in our DFT code (693 atoms): 180 s on one H200.", "PBEsol relaxation of the host alone in the perfect supercell, with a search for lower electronic states, in our DFT code (216 atoms): 694 s on 16 vCPUs (AMD EPYC).", "PBEsol relaxation of the defect in the perfect supercell, with a search for lower electronic states, in our DFT code (217 atoms): 727 s on 16 vCPUs (AMD EPYC).", "PBEsol single point of the host alone in the perfect supercell, on a finer mesh, in our DFT code (216 atoms): 24 s on one H100.", "PBEsol single point of the defect in the perfect supercell, on a finer mesh, in our DFT code (217 atoms): 27 s on one H200.", "r²SCAN single point of the defect in the perfect supercell, with a search for lower electronic states, in our DFT code (217 atoms): 1,198 s on 16 vCPUs (AMD EPYC).", "r²SCAN single point of the host alone in the perfect supercell, with a search for lower electronic states, in our DFT code (216 atoms): 1,395 s on 16 vCPUs (AMD EPYC).", "RPBE single point of the defect in the perfect supercell, with a search for lower electronic states, in our DFT code (217 atoms): 759 s on 16 vCPUs (AMD EPYC).", "RPBE single point of the host alone in the perfect supercell, with a search for lower electronic states, in our DFT code (216 atoms): 748 s on 16 vCPUs (AMD EPYC)."]}